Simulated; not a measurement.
{"material": "Pm-3m HoHg(100) on P4/nmm WO₃(001)", "family": "metals on semiconductors and insulators", "design": {"substrate": "WO3", "film": "HoHg", "fit": 1}, "method": "One abrupt interface between two stoichiometric slabs in vacuum, at 0 K, with the film strained to the substrate. Indices are on the axes of each space group's standard setting. Each crystal was relaxed beforehand in r²SCAN+rVV10 in VASP. The learned potential PET-MAD ranked its faces and endings, and with D3 chose the arrangement, and but for magnetic metals and some other magnets set the film's thinning and inner displacements and each slab's far face, which DFT holds as they are. r²SCAN+rVV10 in our DFT code (PAW, 480 eV, dipole correction) relaxed up to 6 Å on each side of the interface, and the same atoms of each slab alone, for up to three pairs of endings. The values are those of the pair with the highest work of separation less the cost of its two cuts, which is the potential's less what the bare slabs gain in DFT. Band edges are those of the unstrained bulk crystals in HSE06, plus any spin–orbit shift from r²SCAN in VASP, lined up by the atoms' potentials in each slab's middle, and followed to the interface along any field there.", "check_against_measurements": {"summary": "The barriers were compared with published measurements on 249 pairs, whatever face was measured and with a pair's two barriers related by its measured gap, and were 0.45 eV off for electrons and 0.53 for holes (root mean square), with the largest misses on wide gaps. Their differences between two substrates under one metal beat predicting none, though for electrons only narrowly without the gaps of over 5 eV, but those between two metals on one substrate didn't: they were 0.44 eV off against 0.38, though 70% of those measured at 0.2 eV or more had the right sign. The works were compared with those of 62 pairs, mostly from liquid drops on ceramics or glass and then raised by 28% (the median by which the solid metals' calculated surface energies exceed their liquids' measured surface tensions), and were 0.76 J/m² too high on average, most of all on nitrides, SiC and diamond, and their differences were worse than predicting none (1.04 against 0.54 J/m²). The dipole is unchecked. Where two metals' barriers were calculated to differ by 0.65 eV or more, the measured difference was typically a third of that, so a ranking of metals is the calculation's, and may not hold in real contacts. The 25 electron barriers that were calculated at 0.6 eV or less, with 1.5 eV or more for holes, were 0.5 eV too low on average. About a fifth of the library was added after this comparison: most of its magnets, ordered alloys and semimetals, every crystal of over 24 atoms, and those with Pr, Nd or a noble gas. Eleven electron barriers with those metals, seven of them Cr's, were then 0.77 eV off, or 0.43 without Cr on BN, which was 2.2 eV too low. Three more were stopped unfinished.", "properties": {"electron barrier": {"bar": "missed, with an error in a change of substrate of 0.63 eV, against a bar of 0.40 and 1.31 for predicting no change", "least_change_taken_as_resolved": "0.65 eV"}, "hole barrier": {"bar": "missed, with an error in a change of substrate of 0.80 eV, against a bar of 0.40 and 1.71 for predicting no change", "least_change_taken_as_resolved": "0.8 eV"}}, "failed": {"a barrier's change between two metals on one substrate": "an error of 0.44 eV, against a bar of 0.40 and 0.38 for predicting no change", "work of separation": "an error in a change of 1.04 J/m², against a bar of 0.45 and 0.54 for predicting no change"}}, "known_limit": "Against measurements of liquid metals on crystals with a gap, this method's works of separation did worse than predicting no change. They are those of ideal, clean faces, and can be many times the measured ones, above all on diamond, SiC and nitrides. Where our DFT code holds a lanthanide's 4f shell in the core, it uses pslibrary's PAW files with an added f projector. That projector was set by agreement with VASP, so a repeat in VASP isn't wholly independent.", "warnings": ["The 4f electrons of Ho are held in the core, as for a trivalent atom, by pslibrary's PAW files with an added f projector that was set by agreement with VASP.", "Nothing tests how far the two crystals would react in time, or whether this interface could be grown. Other faces, endings or oxygen contents can give very different values."], "caution": "Some of these results are doubtful; see the notes after them.", "substrate": {"formula": "WO3", "space_group": "P4/nmm", "lattice_lengths_A": [5.302, 5.302, 3.92], "face": "(001)", "cells_in_the_ending": 1, "outer_planes_before_relaxing": "O, WO₄ at 2.0 Å, W at 2.3 Å (the cut goes through a plane of O₂, and leaves it partly filled, with O)", "on_the_relaxed_bare_face": "each element's outermost atom lies at a depth of 0.0 Å for O and 1.7 Å for W", "hse06_gap_eV": 1.66, "r2scan_rvv10_gap_without_spin_orbit_coupling_eV": 0.94, "spin_orbit_coupling_included": true, "bare_ionisation_energy_eV": 8.55, "bare_electron_affinity_eV": 6.88}, "film": {"formula": "HoHg", "space_group": "Pm-3m", "lattice_lengths_A": [3.66, 3.66, 3.66], "face": "(100)", "cells_in_the_ending": 1, "outer_planes_before_relaxing": "Ho, Hg at 1.8 Å", "on_the_relaxed_bare_face": "each element's outermost atom lies at a depth of 0.0 Å for Ho and 1.5 Å for Hg", "note": "The lattice lengths are the unstrained crystal's, and the bare levels the strained film's.", "bare_work_function_eV": 3.3}, "fit": "2 cells of HoHg(100) on 1 of WO₃(001), with [01-1] along [100], in 28.1 Å² and 64 atoms; the film is strained by +2.4% and +2.4% in the plane and −3.0% along its normal", "values": {"electron_barrier_eV": -1.03, "hole_barrier_eV": 2.7, "work_of_separation_J_per_m2": 4.25, "shortest_distance_across_A": 2.19, "interface_dipole_eV": -2.55}, "standard_errors": {"electron_barrier_eV": 1.03, "hole_barrier_eV": 1.03, "interface_dipole_eV": 1.03}, "definitions": {"electron_barrier_eV": "The substrate's conduction edge less the Fermi level.", "hole_barrier_eV": "The Fermi level less the substrate's valence edge.", "work_of_separation_J_per_m2": "The energy to part the interface into two relaxed slabs, with the film still strained.", "shortest_distance_across_A": "The shortest distance between an atom of the substrate and one of the film.", "interface_dipole_eV": "How far joining raises the film's levels against the substrate's, from where a common vacuum level puts them.", "standard_errors": "Rough allowances for tied endings, a field in a slab, charge in r²SCAN's bands or a semimetal's gap on the k-mesh. They aren't statistical, and leave out the method's own error."}, "search": ["the learned potential PET-MAD, with D3's dispersion, relaxed 32 placings of 2 pairs of endings, and has a work of separation of 4.08 J/m² for this one", "WO₃ ends, before relaxing and in one cell of its face, in O, WO₄ at 2.0 Å, W at 2.3 Å (the cut goes through a plane of O₂, and leaves it partly filled, with O)", "HoHg ends, before relaxing and in one cell of its face, in Ho, Hg at 1.8 Å", "the potential has no spin, and was given Y in place of Ho"], "other_endings": [], "bonding": "shortest distance across 2.19 Å (Ho–O, the film's atom first); contacts within 1.17 times their covalent radii and 0.7 Å of both atoms' shortest: Ho–O 28.5 per nm² at 2.19–2.51 Å", "structure": {"cell_A": [[5.302, 0.0, 0.0], [0.0, 5.302, 0.0], [0.0, 0.0, 50.4]], "symbols": "O W O O O O W O O W O O O O W O O W O O O O W O O W O O O O W O O W O O O O W O O W O O O O W O Hg Ho Hg Ho Hg Ho Hg Ho Hg Ho Hg Ho Hg Ho Hg Ho", "substrate_atoms": 48, "positions_from_the_learned_potential_A": [[5.3, 2.65, 6.95], [0.01, 2.65, 8.64], [3.95, 1.3, 8.92], [1.35, 1.3, 8.91], [1.35, 4.01, 8.9], [3.94, 4.0, 8.9], [2.66, 0.0, 9.33], [5.3, 2.66, 10.96], [2.65, 5.3, 11.05], [0.0, 2.65, 12.72], [3.98, 1.33, 12.97], [1.33, 1.33, 12.97], [1.33, 3.98, 12.97], [3.98, 3.98, 12.97], [2.65, 0.0, 13.23], [0.0, 2.65, 14.88], [2.65, 0.0, 14.98], [0.0, 2.65, 16.64], [3.98, 1.33, 16.89], [1.33, 1.33, 16.89], [1.33, 3.98, 16.89], [3.98, 3.98, 16.89], [2.65, 0.0, 17.15], [0.0, 2.65, 18.8], [2.65, 0.0, 18.9], [0.0, 2.65, 20.56], [3.98, 1.33, 20.81], [1.33, 1.33, 20.81], [1.33, 3.98, 20.81], [3.98, 3.98, 20.81], [2.65, 0.0, 21.07], [0.0, 2.65, 22.72], [2.65, 0.0, 22.82], [0.0, 2.65, 24.48], [3.98, 1.33, 24.73], [1.33, 1.33, 24.73], [1.33, 3.98, 24.73], [3.98, 3.98, 24.73], [2.65, 0.02, 24.77], [0.01, 2.35, 26.77], [2.67, 0.15, 26.79], [0.15, 2.6, 28.47], [3.89, 1.58, 29.22], [1.2, 1.09, 29.26], [1.72, 3.65, 28.62], [4.43, 4.2, 28.59], [2.81, 5.26, 28.57], [2.92, 4.84, 30.58], [5.07, 2.8, 43.45], [5.08, 0.15, 41.85], [5.08, 2.81, 39.99], [5.08, 0.15, 38.19], [5.08, 2.81, 36.42], [5.03, 0.12, 34.57], [5.24, 2.7, 32.49], [5.1, 0.03, 30.75], [2.42, 0.15, 43.45], [2.43, 2.8, 41.85], [2.43, 0.16, 39.99], [2.43, 2.81, 38.19], [2.43, 0.15, 36.42], [2.47, 2.83, 34.57], [2.28, 0.26, 33.03], [2.57, 2.69, 30.72]], "relaxed_positions_A": [[5.3, 2.65, 6.95], [0.01, 2.65, 8.64], [3.95, 1.3, 8.92], [1.35, 1.3, 8.91], [1.35, 4.01, 8.9], [3.94, 4.0, 8.9], [2.66, 0.0, 9.33], [5.3, 2.66, 10.96], [2.65, 5.3, 11.05], [0.0, 2.65, 12.72], [3.98, 1.33, 12.97], [1.33, 1.33, 12.97], [1.33, 3.98, 12.97], [3.98, 3.98, 12.97], [2.65, 0.0, 13.23], [0.0, 2.65, 14.88], [2.65, 0.0, 14.98], [0.0, 2.65, 16.64], [3.98, 1.33, 16.89], [1.33, 1.33, 16.89], [1.33, 3.98, 16.89], [3.98, 3.98, 16.89], [2.65, 0.0, 17.15], [0.0, 2.65, 18.8], [2.65, 0.0, 18.9], [0.0, 2.65, 20.56], [3.98, 1.33, 20.81], [1.33, 1.33, 20.81], [1.33, 3.98, 20.81], [3.98, 3.98, 20.81], [2.65, 0.0, 21.07], [0.0, 2.65, 22.72], [2.65, 0.0, 22.82], [0.0, 2.65, 24.48], [3.98, 1.33, 24.73], [1.33, 1.33, 24.73], [1.33, 3.98, 24.73], [3.98, 3.98, 24.73], [2.65, 0.01, 24.79], [0.07, 2.48, 26.71], [2.65, 0.12, 26.78], [0.23, 2.71, 28.41], [4.0, 1.64, 29.14], [1.32, 1.23, 29.27], [1.77, 3.75, 28.78], [4.52, 4.32, 28.53], [2.9, 5.37, 28.57], [3.11, 4.92, 30.54], [5.2, 2.9, 43.24], [5.2, 0.25, 41.64], [5.2, 2.91, 39.79], [5.2, 0.25, 37.98], [5.2, 2.9, 36.21], [5.15, 0.23, 34.41], [5.36, 2.77, 32.41], [5.26, 0.08, 30.64], [2.55, 0.24, 43.24], [2.55, 2.9, 41.64], [2.55, 0.26, 39.79], [2.55, 2.9, 37.98], [2.55, 0.25, 36.21], [2.58, 2.94, 34.43], [2.4, 0.36, 32.91], [2.71, 2.78, 30.66]], "largest_force_eV_per_A": 0.077}, "notes_on_the_results": {"warnings": ["Alone, the slab of WO₃ carries a field, by which its bare levels were moved 0.13 eV.", "WO₃'s bare levels, and so the dipole, are those of its partly filled plane, and may be far from a real surface's. So may the line-up, where the crystals hardly bond.", "The Fermi level has reached r²SCAN's own conduction band, whose carriers hold it back, so the barriers are less sure. The edges are read just behind the relaxed atoms.", "A negative barrier's size isn't reliable, since the edges were corrected after the charge had settled, and the k-mesh misses the band's extremum. It means that there is little or no barrier, and that the other is about the gap."]}, "run_times": ["structure search with the learned potential PET-MAD and D3 (64 atoms): 161 s on 16 vCPUs (Intel Xeon).", "r²SCAN+rVV10 potentials and edges of a bulk crystal in our DFT code (8 atoms): 8 s on 16 vCPUs (Intel Xeon).", "HSE06 band edges of a bulk crystal in our DFT code (8 atoms): 5 s on 16 vCPUs (AMD EPYC).", "r²SCAN+rVV10 relaxation of a slab in our DFT code, 2 runs (48 to 64 atoms): 146 to 580 s each on 16 vCPUs (Intel Xeon).", "r²SCAN+rVV10 single point of a slab in our DFT code, 2 runs (48 to 64 atoms): 78 to 155 s each on 16 vCPUs (Intel Xeon).", "r²SCAN+rVV10 relaxation of a slab in our DFT code (16 atoms): 96 s on 16 vCPUs (Intel Xeon).", "r²SCAN+rVV10 single point of a slab in our DFT code (16 atoms): 45 s on 16 vCPUs (Intel Xeon)."]}